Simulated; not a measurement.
{"series": "Adsorption of compounds of W on fluorinated β-Ga₂O₃(010), with 2.9 terminal F and 8.7 bridging F per nm²", "what_changes": "the ligands", "about": "These values are gathered from the members' own records, and the series may have further members that aren't given here. A pair of members is compared in the methods that have both. The methods disagree on it if two put it in opposite orders, each by more than any stated margin, and it's otherwise too close to tell if one is within that margin. Signs are counted likewise. A percentage is null where the mean size is within the margin. Agreement between methods doesn't show that they're right.", "quantities": [{"quantity": "adsorption energy, in eV", "methods_and_checks": ["Plane-wave PAW DFT, with one adsorbate in a periodic slab's cell. A learned potential proposed the poses, r²SCAN+rVV10 relaxed the best, and the other functionals took its lowest structure, which they relaxed again on metals and left as it was elsewhere, so another form may be lower in them. Each value is for the lowest structure found in which the adsorbate stays whole, counted from the clean slab and the free adsorbate, and is negative for binding. A member that reacted in every start, or in effect in its lowest structure, is missing. Reactions weren't searched for and no barrier was calculated, so a member with no remark on a lower product may be only metastable too. Members can also differ in their cell, as each one's coverage shows, and unlike surfaces in their slab's thickness and in how fully they're ended."], "members": [{"member": "WCl5", "note": "0.7 per nm²; W bonded to the surface's O at 1.78 Å, with 2 Ga–O bonds of the slab opened; counted from a metastable form of the clean slab; the search also met a lower product of a reaction, at -2.58 eV in r²SCAN+rVV10; its class is unchecked against measurements", "r²SCAN+rVV10": -2.3, "rev-vdW-DF2": -1.84, "RPBE-D3": -1.55, "HSE06-D3": -2.27, "ωB97M-V": -2.35}, {"member": "WF6", "note": "0.7 per nm²; W bonded to the surface's F at 2.02 Å; counted from a metastable form of the clean slab; its class is unchecked against measurements", "r²SCAN+rVV10": -1.1, "rev-vdW-DF2": -0.54, "RPBE-D3": -0.09, "HSE06-D3": -0.83, "ωB97M-V": -1.02}, {"member": "W(CO)6", "note": "0.7 per nm²; O partly bonded to the surface's Ga at 2.35 Å; counted from a metastable form of the clean slab; its class is unchecked against measurements", "r²SCAN+rVV10": -1.1, "rev-vdW-DF2": -0.74, "RPBE-D3": -0.54, "HSE06-D3": -0.95, "ωB97M-V": -1.1}, {"member": "W(NtBu)2(NMe2)2", "note": "0.5 per nm²; W bonded to the surface's F at 2.20 Å; counted from a metastable form of the clean slab; its class is unchecked against measurements", "r²SCAN+rVV10": -3.27, "rev-vdW-DF2": -2.67, "RPBE-D3": -2.39, "HSE06-D3": -3.02, "ωB97M-V": -3.34}], "agreement": {"margin": 0.05, "all methods": {"on_each_member's_sign": {"agree": 4, "disagree": 0}, "on_each_pair's_order": {"agree": 5, "disagree": 0, "too_close_to_tell": 1}}, "rev-vdW-DF2 against r²SCAN+rVV10": {"on_each_member's_sign": {"agree": 4, "disagree": 0}, "on_each_pair's_order": {"agree": 5, "disagree": 0, "too_close_to_tell": 1}, "mean_difference": 0.495, "mean_absolute_difference_as_percent_of_the_mean_size": 25.5, "mean_absolute_difference_in_changes_between_members_as_percent_of_their_mean_size": 10.6}, "RPBE-D3 against r²SCAN+rVV10": {"on_each_member's_sign": {"agree": 4, "disagree": 0}, "on_each_pair's_order": {"agree": 5, "disagree": 0, "too_close_to_tell": 1}, "mean_difference": 0.8, "mean_absolute_difference_as_percent_of_the_mean_size": 41.2, "mean_absolute_difference_in_changes_between_members_as_percent_of_their_mean_size": 19.2}, "HSE06-D3 against r²SCAN+rVV10": {"on_each_member's_sign": {"agree": 4, "disagree": 0}, "on_each_pair's_order": {"agree": 5, "disagree": 0, "too_close_to_tell": 1}, "mean_difference": 0.175, "mean_absolute_difference_as_percent_of_the_mean_size": 9.0, "mean_absolute_difference_in_changes_between_members_as_percent_of_their_mean_size": 10.6}, "ωB97M-V against r²SCAN+rVV10": {"on_each_member's_sign": {"agree": 4, "disagree": 0}, "on_each_pair's_order": {"agree": 5, "disagree": 0, "too_close_to_tell": 1}, "mean_difference": -0.01, "mean_absolute_difference_as_percent_of_the_mean_size": 2.6, "mean_absolute_difference_in_changes_between_members_as_percent_of_their_mean_size": 6.5}}}]}